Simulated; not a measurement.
{"material": "amorphous Si₈₀Sc₂₀ oxynitride with 30% N", "family": "silicate, aluminate and oxynitride glasses", "design": {"Al": 0, "Mg": 0, "Sr": 0, "La": 0, "Y": 0, "Sc": 20, "Ta": 0, "Ti": 0, "nitrogen": 30}, "nominal_atomic_percent": {"Si": 30.16, "Sc": 7.54, "O": 43.61, "N": 18.69}, "method": "One small cell of this glass, which a learned potential quenched from the melt. r²SCAN in the DFT code relaxed the atoms without spin, in a cell whose volume the potential had set, and HSE06 was run on the result. A gap lies between a cell's highest filled and lowest empty levels at Γ, so tail and defect states count. The formation energy is from the elements' crystals and O₂ and N₂ molecules, with no correction. The quench is many orders of magnitude faster than any real melt's, and the glass has no hydrogen or pores, so a deposited film may be denser or lighter. This composition may crystallise, unmix or lose nitrogen when it is really melted.", "check_against_measurements": "None of these values has been checked against measurements.", "atoms_in_the_cell": {"N": 14, "O": 34, "Sc": 6, "Si": 23}, "shows_crystalline_order": false, "formation_energy_ev_per_atom": -2.431, "r2scan_gap_ev": 3.161, "hse06_gap_ev": 4.357, "relaxation": {"converged": true, "steps": 9, "energy_change_ev": -0.124, "largest_force_left_ev_per_angstrom": 0.042}, "structure_from_the_learned_potential": {"cubic_cell_side_angstrom": 9.951, "positions_angstrom": {"N": [[6.921, 8.881, 3.855], [4.838, 2.443, 6.26], [7.617, 2.064, 2.335], [7.83, 3.062, 8.978], [5.69, 2.463, 3.74], [3.582, 0.842, 4.245], [0.148, 1.892, 7.703], [1.406, 5.345, 3.9], [0.347, 8.263, 3.519], [5.31, 0.332, 1.956], [8.297, 0.084, 8.854], [1.055, 9.219, 8.439], [2.878, 0.662, 6.92], [3.515, 5.751, 5.894]], "O": [[6.5, 7.938, 8.624], [3.417, 8.297, 0.156], [3.87, 2.25, 1.855], [7.509, 9.006, 6.419], [6.641, 5.345, 6.107], [2.662, 8.349, 5.149], [5.366, 4.481, 8.719], [0.111, 8.998, 0.927], [8.891, 7.412, 9.337], [1.794, 4.264, 1.162], [5.647, 0.379, 7.613], [3.879, 2.227, 8.905], [1.596, 3.707, 6.103], [7.066, 8.058, 1.226], [3.287, 7.8, 7.614], [2.267, 0.037, 2.079], [0.09, 3.134, 2.74], [3.306, 3.628, 4.263], [0.955, 4.266, 8.593], [7.315, 5.572, 0.069], [4.789, 7.766, 2.396], [2.274, 7.209, 2.18], [1.506, 6.79, 9.309], [8.002, 3.912, 4.389], [0.005, 5.827, 2.011], [7.792, 1.308, 5.021], [4.083, 5.709, 0.846], [9.7, 1.735, 0.466], [5.086, 8.125, 5.803], [0.879, 0.21, 5.667], [9.082, 4.31, 6.726], [8.637, 6.448, 5.102], [5.828, 3.348, 0.924], [9.79, 0.669, 2.919]], "Sc": [[0.242, 5.53, 9.845], [4.985, 4.503, 6.826], [3.708, 3.77, 0.378], [6.001, 0.219, 5.296], [6.848, 7.343, 5.29], [8.956, 9.498, 4.584]], "Si": [[6.089, 8.772, 2.362], [1.196, 0.593, 7.347], [2.354, 8.061, 8.877], [3.671, 0.734, 2.444], [3.674, 7.165, 1.349], [6.983, 9.369, 7.951], [4.266, 1.468, 7.567], [0.989, 6.797, 3.083], [0.938, 4.455, 2.491], [9.244, 1.933, 1.992], [4.275, 2.423, 4.662], [3.635, 7.421, 6.098], [7.315, 7.194, 9.839], [7.372, 2.497, 3.988], [8.855, 1.793, 8.972], [0.774, 9.375, 2.325], [2.422, 4.721, 5.11], [2.542, 0.002, 5.356], [8.185, 4.981, 5.591], [0.464, 3.544, 7.264], [9.581, 8.948, 9.357], [6.684, 4.049, 9.594], [5.835, 2.052, 2.011]]}}, "structure_relaxed_by_dft": {"cubic_cell_side_angstrom": 9.951, "positions_angstrom": {"N": [[6.957, 8.845, 3.798], [4.782, 2.5, 6.304], [7.594, 2.09, 2.347], [7.748, 3.016, 8.966], [5.686, 2.43, 3.786], [3.589, 0.835, 4.269], [0.156, 1.908, 7.716], [1.381, 5.343, 3.924], [0.331, 8.28, 3.508], [5.315, 0.331, 1.967], [8.306, 0.073, 8.819], [1.069, 9.213, 8.435], [2.888, 0.66, 6.947], [3.504, 5.759, 5.908]], "O": [[6.526, 7.925, 8.562], [3.429, 8.318, 0.178], [3.878, 2.252, 1.918], [7.522, 9.008, 6.369], [6.671, 5.349, 6.131], [2.642, 8.353, 5.165], [5.306, 4.453, 8.738], [0.107, 8.998, 0.909], [8.911, 7.386, 9.319], [1.789, 4.247, 1.179], [5.666, 0.384, 7.58], [3.89, 2.18, 8.957], [1.628, 3.688, 6.111], [7.037, 8.055, 1.161], [3.346, 7.827, 7.627], [2.264, 0.037, 2.098], [0.054, 3.142, 2.749], [3.312, 3.648, 4.244], [1.007, 4.258, 8.598], [7.274, 5.565, 0.022], [4.782, 7.756, 2.407], [2.268, 7.199, 2.198], [1.565, 6.809, 9.318], [8.005, 3.907, 4.429], [0.017, 5.831, 2.019], [7.79, 1.289, 5.015], [4.067, 5.715, 0.843], [9.658, 1.754, 0.456], [5.08, 8.106, 5.753], [0.88, 0.218, 5.69], [9.137, 4.361, 6.745], [8.636, 6.441, 5.075], [5.802, 3.355, 0.954], [9.766, 0.67, 2.884]], "Sc": [[0.35, 5.531, 9.855], [5.009, 4.527, 6.838], [3.702, 3.772, 0.388], [5.988, 0.187, 5.184], [6.855, 7.326, 5.265], [8.95, 9.505, 4.581]], "Si": [[6.085, 8.748, 2.32], [1.201, 0.605, 7.361], [2.394, 8.09, 8.879], [3.675, 0.724, 2.463], [3.658, 7.162, 1.354], [6.979, 9.371, 7.909], [4.283, 1.476, 7.593], [0.973, 6.801, 3.09], [0.918, 4.459, 2.508], [9.211, 1.953, 1.981], [4.255, 2.435, 4.697], [3.632, 7.43, 6.093], [7.32, 7.177, 9.79], [7.37, 2.503, 4.004], [8.831, 1.794, 8.955], [0.765, 9.382, 2.308], [2.428, 4.723, 5.111], [2.546, 0.007, 5.385], [8.21, 4.988, 5.611], [0.501, 3.557, 7.272], [9.579, 8.929, 9.335], [6.641, 4.034, 9.598], [5.812, 2.064, 2.044]]}}, "run_times": ["a learned potential's quench at 7 K/ps in LAMMPS, 4 melts to a run, 4 runs (398 to 403 atoms): 3,990 to 4,404 s each on 4 vCPUs (AMD EPYC).", "a learned potential's quench of 6 small cells in LAMMPS (77 atoms): 195 s on 4 vCPUs (AMD EPYC).", "r²SCAN relaxation, 6 runs (77 to 82 atoms): 31 to 60 s each on 16 vCPUs (Intel Xeon).", "r²SCAN single point, 6 runs (77 to 82 atoms): 9 to 15 s each on 16 vCPUs (Intel Xeon).", "HSE06 single point, 6 runs (77 to 82 atoms): 20 to 35 s each on 16 vCPUs (Intel Xeon)."]}